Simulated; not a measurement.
{"series": "The slip by [1 -1 0] on (0 0 1) in NbAs-type crystals", "what_changes": "the crystal", "about": "These values are gathered from the members' own records, and the series may have further members that aren't given here. A pair of members is compared in the methods that have both. The methods disagree on it if two put it in opposite orders, each by more than any stated margin, and it's otherwise too close to tell if one is within that margin. Signs are counted likewise. A percentage is null where the mean size is within the margin. Agreement between methods doesn't show that they're right.", "quantities": [{"quantity": "the highest energy on the straight path, in mJ/m²", "methods_and_checks": ["r²SCAN relaxed a member in the DFT code, with plane waves and PAW, and any other functional is a single point on that structure, scaled to its own volume but for HSE06 and TASK. The energy of slip hasn't been checked against measurements."], "members": [{"member": "NbP", "r2SCAN": 1603.0, "PBEsol": 1669.0, "RPBE": 1483.0, "LDA": 1703.0}, {"member": "NbAs", "r2SCAN": 1512.0, "PBEsol": 1574.0, "RPBE": 1370.0, "LDA": 1619.0}, {"member": "TaP", "r2SCAN": 1891.0, "PBEsol": 1919.0, "RPBE": 1722.0, "LDA": 1962.0}], "agreement": {"margin": 5.0, "all methods": {"on_each_member's_sign": {"agree": 3, "disagree": 0}, "on_each_pair's_order": {"agree": 3, "disagree": 0}}, "PBEsol against r2SCAN": {"on_each_member's_sign": {"agree": 3, "disagree": 0}, "on_each_pair's_order": {"agree": 3, "disagree": 0}, "mean_difference": 52.0, "mean_absolute_difference_as_percent_of_the_mean_size": 3.1, "mean_absolute_difference_in_changes_between_members_as_percent_of_their_mean_size": 10.0}, "RPBE against r2SCAN": {"on_each_member's_sign": {"agree": 3, "disagree": 0}, "on_each_pair's_order": {"agree": 3, "disagree": 0}, "mean_difference": -144.0, "mean_absolute_difference_as_percent_of_the_mean_size": 8.6, "mean_absolute_difference_in_changes_between_members_as_percent_of_their_mean_size": 12.9}, "LDA against r2SCAN": {"on_each_member's_sign": {"agree": 3, "disagree": 0}, "on_each_pair's_order": {"agree": 3, "disagree": 0}, "mean_difference": 92.7, "mean_absolute_difference_as_percent_of_the_mean_size": 5.6, "mean_absolute_difference_in_changes_between_members_as_percent_of_their_mean_size": 9.5}}}]}